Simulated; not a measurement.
{"material": "Fm-3m YH₂(110) on Pnnm FeAs₂(010)", "family": "metals on semiconductors and insulators", "design": {"substrate": "FeAs2", "film": "YH2", "fit": 1}, "method": "One abrupt interface between two stoichiometric slabs in vacuum, at 0 K, with the film strained to the substrate. Indices are on the axes of each space group's standard setting. Each crystal was relaxed beforehand in r²SCAN+rVV10 in VASP. The learned potential PET-MAD ranked its faces and endings, and with D3 chose the arrangement, and but for magnetic metals and some other magnets set the film's thinning and inner displacements and each slab's far face, which DFT holds as they are. r²SCAN+rVV10 in our DFT code (PAW, 480 eV, dipole correction) relaxed up to 6 Å on each side of the interface, and the same atoms of each slab alone, for up to three pairs of endings. The values are those of the pair with the highest work of separation less the cost of its two cuts, which is the potential's less what the bare slabs gain in DFT. Band edges are those of the unstrained bulk crystals in HSE06, plus any spin–orbit shift from r²SCAN in VASP, lined up by the atoms' potentials in each slab's middle, and followed to the interface along any field there.", "check_against_measurements": {"summary": "The barriers were compared with published measurements on 249 pairs, whatever face was measured and with a pair's two barriers related by its measured gap, and were 0.45 eV off for electrons and 0.53 for holes (root mean square), with the largest misses on wide gaps. Their differences between two substrates under one metal beat predicting none, though for electrons only narrowly without the gaps of over 5 eV, but those between two metals on one substrate didn't: they were 0.44 eV off against 0.38, though 70% of those measured at 0.2 eV or more had the right sign. The works were compared with those of 62 pairs, mostly from liquid drops on ceramics or glass and then raised by 28% (the median by which the solid metals' calculated surface energies exceed their liquids' measured surface tensions), and were 0.76 J/m² too high on average, most of all on nitrides, SiC and diamond, and their differences were worse than predicting none (1.04 against 0.54 J/m²). The dipole is unchecked. Where two metals' barriers were calculated to differ by 0.65 eV or more, the measured difference was typically a third of that, so a ranking of metals is the calculation's, and may not hold in real contacts. The 25 electron barriers that were calculated at 0.6 eV or less, with 1.5 eV or more for holes, were 0.5 eV too low on average. About a fifth of the library was added after this comparison: most of its magnets, ordered alloys and semimetals, every crystal of over 24 atoms, and those with Pr, Nd or a noble gas. Eleven electron barriers with those metals, seven of them Cr's, were then 0.77 eV off, or 0.43 without Cr on BN, which was 2.2 eV too low. Three more were stopped unfinished.", "properties": {"electron barrier": {"bar": "missed, with an error in a change of substrate of 0.63 eV, against a bar of 0.40 and 1.31 for predicting no change", "least_change_taken_as_resolved": "0.65 eV"}, "hole barrier": {"bar": "missed, with an error in a change of substrate of 0.80 eV, against a bar of 0.40 and 1.71 for predicting no change", "least_change_taken_as_resolved": "0.8 eV"}}, "failed": {"a barrier's change between two metals on one substrate": "an error of 0.44 eV, against a bar of 0.40 and 0.38 for predicting no change", "work of separation": "an error in a change of 1.04 J/m², against a bar of 0.45 and 0.54 for predicting no change"}}, "known_limit": "Against measurements of liquid metals on crystals with a gap, this method's works of separation did worse than predicting no change. They are those of ideal, clean faces, and can be many times the measured ones, above all on diamond, SiC and nitrides.", "warnings": ["FeAs₂ is taken to have no magnetic order, and so has no spin here, whether or not r²SCAN would give it a moment.", "Nothing tests how far the two crystals would react in time, or whether this interface could be grown. Other faces, endings or oxygen contents can give very different values."], "caution": "Some of these results are doubtful; see the notes after them.", "substrate": {"formula": "FeAs2", "space_group": "Pnnm", "lattice_lengths_A": [5.241, 5.952, 2.864], "face": "(010)", "cells_in_the_ending": 1, "outer_planes_before_relaxing": "As, Fe at 0.8 Å, As at 1.6 Å, As at 3.0 Å", "on_the_relaxed_bare_face": "each element's outermost atom lies at a depth of 0.0 Å for As and 1.0 Å for Fe", "hse06_gap_eV": 1.32, "r2scan_rvv10_gap_without_spin_orbit_coupling_eV": 0.52, "spin_orbit_coupling_included": true, "bare_ionisation_energy_eV": 5.91, "bare_electron_affinity_eV": 4.59}, "film": {"formula": "YH2", "space_group": "Fm-3m", "lattice_lengths_A": [5.192, 5.192, 5.192], "face": "(110)", "cells_in_the_ending": 1, "outer_planes_before_relaxing": "YH₂, YH₂ at 1.8 Å", "on_the_relaxed_bare_face": "each element's outermost atom lies at a depth of 0.0 Å for H and 0.3 Å for Y", "note": "The lattice lengths are the unstrained crystal's, and the bare levels the strained film's.", "bare_work_function_eV": 1.76}, "fit": "4 cells of YH₂(110) on 5 of FeAs₂(010), with [001] along [100], in 75.0 Å² and 204 atoms; the film is strained by +0.9% and −2.5% in the plane and +0.0% along its normal", "values": {"electron_barrier_eV": 0.4, "hole_barrier_eV": 0.92, "work_of_separation_J_per_m2": 1.83, "shortest_distance_across_A": 2.53, "interface_dipole_eV": -3.23}, "standard_errors": {"electron_barrier_eV": 0.2, "hole_barrier_eV": 0.2, "interface_dipole_eV": 0.2}, "definitions": {"electron_barrier_eV": "The substrate's conduction edge less the Fermi level.", "hole_barrier_eV": "The Fermi level less the substrate's valence edge.", "work_of_separation_J_per_m2": "The energy to part the interface into two relaxed slabs, with the film still strained.", "shortest_distance_across_A": "The shortest distance between an atom of the substrate and one of the film.", "interface_dipole_eV": "How far joining raises the film's levels against the substrate's, from where a common vacuum level puts them.", "standard_errors": "Rough allowances for tied endings, a field in a slab, charge in r²SCAN's bands or a semimetal's gap on the k-mesh. They aren't statistical, and leave out the method's own error."}, "search": ["the learned potential PET-MAD, with D3's dispersion, relaxed 32 placings, and has a work of separation of 2.35 J/m² for this one", "FeAs₂ ends, before relaxing and in one cell of its face, in As, Fe at 0.8 Å, As at 1.6 Å, As at 3.0 Å", "YH₂ ends, before relaxing and in one cell of its face, in YH₂, YH₂ at 1.8 Å"], "other_endings": [], "bonding": "shortest distance across 2.53 Å (H–As, the film's atom first); contacts within 1.17 times their covalent radii and 0.7 Å of both atoms' shortest: Y–Fe 9.3 per nm² at 2.75–3.40 Å, Y–As 20.0 per nm² at 2.85–3.35 Å", "structure": {"cell_A": [[0.0, 5.241, 0.0], [-14.318, 0.0, 0.0], [0.0, 0.0, 50.4]], "symbols": "As Fe As As Fe As As Fe As As Fe As As Fe As As Fe As As Fe As As Fe As As Fe As As Fe As As Fe As As Fe As As Fe As As Fe As As Fe As As Fe As As Fe As As Fe As As Fe As As Fe As As Fe As As Fe As As Fe As As Fe As As Fe As As Fe As As Fe As As Fe As As Fe As As Fe As As Fe As As Fe As As Fe As As Fe As As Fe As As Fe As As Fe As As Fe As As Fe As As Fe As Y H H Y H H Y H H Y H H Y H H Y H H Y H H Y H H Y H H Y H H Y H H Y H H Y H H Y H H Y H H Y H H Y H H Y H H Y H H Y H H Y H H Y H H Y H H Y H H Y H H Y H H Y H H Y H H", "substrate_atoms": 120, "positions_from_the_learned_potential_A": [[-11.45, 4.29, 7.67], [-10.02, 2.69, 8.63], [-11.45, 0.96, 9.32], [-10.02, 3.56, 10.7], [-11.45, 0.0, 11.49], [-10.02, 1.67, 12.31], [-11.45, 4.31, 13.63], [-10.02, 2.62, 14.45], [-11.45, 0.94, 15.26], [-10.02, 3.56, 16.6], [-11.45, 0.0, 17.42], [-10.02, 1.69, 18.24], [-11.45, 4.31, 19.58], [-10.02, 2.62, 20.4], [-11.45, 0.94, 21.22], [-10.02, 3.56, 22.56], [-11.45, 0.0, 23.37], [-10.02, 1.69, 24.19], [-11.46, 4.3, 25.54], [-10.02, 2.62, 26.38], [-11.45, 0.93, 27.16], [-10.0, 3.61, 28.52], [-11.44, 0.01, 29.28], [-9.92, 1.48, 30.34], [-8.59, 4.29, 7.67], [-7.16, 2.69, 8.63], [-8.59, 0.96, 9.32], [-7.16, 3.56, 10.7], [-8.59, 0.0, 11.49], [-7.16, 1.67, 12.31], [-8.59, 4.31, 13.63], [-7.16, 2.62, 14.45], [-8.59, 0.94, 15.26], [-7.16, 3.56, 16.6], [-8.59, 0.0, 17.42], [-7.16, 1.69, 18.24], [-8.59, 4.31, 19.58], [-7.16, 2.62, 20.4], [-8.59, 0.94, 21.22], [-7.16, 3.56, 22.56], [-8.59, 0.0, 23.37], [-7.16, 1.69, 24.19], [-8.6, 4.29, 25.51], [-7.16, 2.62, 26.33], [-8.59, 0.93, 27.1], [-7.13, 3.59, 28.47], [-8.52, 0.02, 29.2], [-7.11, 1.64, 30.14], [-5.72, 4.29, 7.67], [-4.3, 2.69, 8.63], [-5.72, 0.96, 9.32], [-4.29, 3.56, 10.7], [-5.72, 0.0, 11.49], [-4.29, 1.67, 12.31], [-5.73, 4.31, 13.63], [-4.3, 2.62, 14.45], [-5.73, 0.94, 15.26], [-4.3, 3.56, 16.6], [-5.73, 0.0, 17.42], [-4.3, 1.69, 18.24], [-5.73, 4.31, 19.58], [-4.3, 2.62, 20.4], [-5.73, 0.94, 21.22], [-4.3, 3.56, 22.56], [-5.73, 0.0, 23.37], [-4.3, 1.69, 24.19], [-5.73, 4.28, 25.48], [-4.3, 2.63, 26.32], [-5.73, 0.94, 27.05], [-4.31, 3.6, 28.48], [-5.72, 0.07, 29.14], [-4.31, 1.67, 30.13], [-2.86, 4.29, 7.67], [-1.43, 2.69, 8.63], [-2.86, 0.96, 9.32], [-1.43, 3.56, 10.7], [-2.86, 0.0, 11.49], [-1.43, 1.67, 12.31], [-2.86, 4.31, 13.63], [-1.43, 2.62, 14.45], [-2.86, 0.94, 15.26], [-1.43, 3.56, 16.6], [-2.86, 0.0, 17.42], [-1.43, 1.69, 18.24], [-2.86, 4.31, 19.58], [-1.43, 2.62, 20.4], [-2.86, 0.94, 21.22], [-1.43, 3.56, 22.56], [-2.86, 0.0, 23.37], [-1.43, 1.69, 24.19], [-2.86, 4.28, 25.49], [-1.44, 2.62, 26.34], [-2.87, 0.93, 27.06], [-1.46, 3.59, 28.49], [-2.91, 0.05, 29.15], [-1.5, 1.56, 30.19], [-14.31, 4.29, 7.67], [-12.89, 2.69, 8.63], [-14.31, 0.96, 9.32], [-12.88, 3.56, 10.7], [-14.32, 0.0, 11.49], [-12.88, 1.67, 12.31], [0.0, 4.31, 13.63], [-12.89, 2.62, 14.45], [0.0, 0.94, 15.26], [-12.89, 3.56, 16.6], [0.0, 0.0, 17.42], [-12.89, 1.69, 18.24], [0.0, 4.31, 19.58], [-12.89, 2.62, 20.4], [0.0, 0.94, 21.22], [-12.89, 3.56, 22.56], [0.0, 0.0, 23.37], [-12.89, 1.69, 24.19], [-0.0, 4.29, 25.52], [-12.89, 2.62, 26.38], [-0.0, 0.92, 27.12], [-12.89, 3.6, 28.53], [-0.06, 0.01, 29.22], [-12.95, 1.49, 30.34], [-13.12, 3.99, 42.4], [-0.59, 0.02, 42.73], [-0.59, 2.74, 42.73], [-0.6, 1.37, 40.79], [-13.13, 2.68, 40.74], [-13.13, 0.07, 40.74], [-13.13, 3.99, 38.9], [-0.6, 0.1, 38.91], [-0.6, 2.65, 38.91], [-0.6, 1.37, 37.08], [-13.13, 2.7, 37.08], [-13.13, 0.05, 37.08], [-13.12, 4.01, 35.29], [-0.61, 0.08, 35.23], [-0.59, 2.69, 35.23], [-0.58, 1.41, 33.31], [-13.09, 2.74, 33.48], [-13.17, 0.1, 33.52], [-13.08, 4.06, 31.6], [-0.61, 5.04, 32.04], [-0.53, 3.11, 32.18], [-2.38, 3.99, 42.4], [-4.17, 0.02, 42.73], [-4.17, 2.74, 42.73], [-4.18, 1.37, 40.79], [-2.39, 2.68, 40.74], [-2.39, 0.07, 40.74], [-2.39, 3.99, 38.9], [-4.18, 0.1, 38.91], [-4.18, 2.65, 38.91], [-4.18, 1.37, 37.08], [-2.39, 2.7, 37.08], [-2.39, 0.05, 37.08], [-2.39, 3.99, 35.27], [-4.19, 0.08, 35.21], [-4.18, 2.67, 35.25], [-4.17, 1.39, 33.33], [-2.35, 2.63, 33.49], [-2.38, 0.03, 33.44], [-2.35, 3.98, 31.57], [-4.17, 5.14, 31.89], [-4.17, 3.42, 32.8], [-5.96, 3.99, 42.4], [-7.75, 0.02, 42.73], [-7.75, 2.74, 42.73], [-7.76, 1.37, 40.79], [-5.97, 2.68, 40.74], [-5.97, 0.07, 40.74], [-5.97, 3.99, 38.9], [-7.76, 0.1, 38.91], [-7.76, 2.65, 38.91], [-7.76, 1.37, 37.08], [-5.97, 2.7, 37.08], [-5.97, 0.05, 37.08], [-5.97, 3.98, 35.26], [-7.75, 0.09, 35.22], [-7.78, 2.68, 35.22], [-7.78, 1.4, 33.28], [-5.98, 2.57, 33.5], [-5.99, 0.02, 33.4], [-5.98, 3.98, 31.55], [-7.76, 5.12, 31.87], [-7.79, 3.33, 32.55], [-9.54, 3.99, 42.4], [-11.33, 0.02, 42.73], [-11.33, 2.74, 42.73], [-11.34, 1.37, 40.79], [-9.55, 2.68, 40.74], [-9.55, 0.07, 40.74], [-9.55, 3.99, 38.9], [-11.34, 0.1, 38.91], [-11.34, 2.65, 38.91], [-11.34, 1.37, 37.08], [-9.55, 2.7, 37.08], [-9.55, 0.05, 37.08], [-9.55, 4.01, 35.28], [-11.33, 0.1, 35.22], [-11.34, 2.67, 35.23], [-11.35, 1.39, 33.31], [-9.62, 2.71, 33.48], [-9.5, 0.08, 33.49], [-9.61, 4.03, 31.61], [-11.34, 4.66, 32.71], [-11.36, 2.87, 31.84]], "relaxed_positions_A": [[-11.45, 4.29, 7.67], [-10.02, 2.69, 8.63], [-11.45, 0.96, 9.32], [-10.02, 3.56, 10.7], [-11.45, 0.0, 11.49], [-10.02, 1.67, 12.31], [-11.45, 4.31, 13.63], [-10.02, 2.62, 14.45], [-11.45, 0.94, 15.26], [-10.02, 3.56, 16.6], [-11.45, 0.0, 17.42], [-10.02, 1.69, 18.24], [-11.45, 4.31, 19.58], [-10.02, 2.62, 20.4], [-11.45, 0.94, 21.22], [-10.02, 3.56, 22.56], [-11.45, 0.0, 23.37], [-10.02, 1.69, 24.19], [-11.46, 4.3, 25.55], [-10.03, 2.61, 26.39], [-11.45, 0.94, 27.18], [-9.99, 3.61, 28.56], [-11.44, 0.01, 29.29], [-9.95, 1.43, 30.35], [-8.59, 4.29, 7.67], [-7.16, 2.69, 8.63], [-8.59, 0.96, 9.32], [-7.16, 3.56, 10.7], [-8.59, 0.0, 11.49], [-7.16, 1.67, 12.31], [-8.59, 4.31, 13.63], [-7.16, 2.62, 14.45], [-8.59, 0.94, 15.26], [-7.16, 3.56, 16.6], [-8.59, 0.0, 17.42], [-7.16, 1.69, 18.24], [-8.59, 4.31, 19.58], [-7.16, 2.62, 20.4], [-8.59, 0.94, 21.22], [-7.16, 3.56, 22.56], [-8.59, 0.0, 23.37], [-7.16, 1.69, 24.19], [-8.6, 4.29, 25.52], [-7.16, 2.62, 26.34], [-8.58, 0.94, 27.13], [-7.12, 3.6, 28.5], [-8.5, 0.03, 29.21], [-7.12, 1.59, 30.2], [-5.72, 4.29, 7.67], [-4.3, 2.69, 8.63], [-5.72, 0.96, 9.32], [-4.29, 3.56, 10.7], [-5.72, 0.0, 11.49], [-4.29, 1.67, 12.31], [-5.73, 4.31, 13.63], [-4.3, 2.62, 14.45], [-5.73, 0.94, 15.26], [-4.3, 3.56, 16.6], [-5.73, 0.0, 17.42], [-4.3, 1.69, 18.24], [-5.73, 4.31, 19.58], [-4.3, 2.62, 20.4], [-5.73, 0.94, 21.22], [-4.3, 3.56, 22.56], [-5.73, 0.0, 23.37], [-4.3, 1.69, 24.19], [-5.73, 4.29, 25.5], [-4.3, 2.62, 26.33], [-5.73, 0.95, 27.09], [-4.32, 3.58, 28.5], [-5.68, 0.08, 29.16], [-4.3, 1.66, 30.2], [-2.86, 4.29, 7.67], [-1.43, 2.69, 8.63], [-2.86, 0.96, 9.32], [-1.43, 3.56, 10.7], [-2.86, 0.0, 11.49], [-1.43, 1.67, 12.31], [-2.86, 4.31, 13.63], [-1.43, 2.62, 14.45], [-2.86, 0.94, 15.26], [-1.43, 3.56, 16.6], [-2.86, 0.0, 17.42], [-1.43, 1.69, 18.24], [-2.86, 4.31, 19.58], [-1.43, 2.62, 20.4], [-2.86, 0.94, 21.22], [-1.43, 3.56, 22.56], [-2.86, 0.0, 23.37], [-1.43, 1.69, 24.19], [-2.87, 4.29, 25.51], [-1.43, 2.62, 26.36], [-2.88, 0.94, 27.09], [-1.48, 3.61, 28.52], [-2.97, 0.05, 29.15], [-1.53, 1.47, 30.27], [-14.31, 4.29, 7.67], [-12.89, 2.69, 8.63], [-14.31, 0.96, 9.32], [-12.88, 3.56, 10.7], [-14.32, 0.0, 11.49], [-12.88, 1.67, 12.31], [0.0, 4.31, 13.63], [-12.89, 2.62, 14.45], [0.0, 0.94, 15.26], [-12.89, 3.56, 16.6], [0.0, 0.0, 17.42], [-12.89, 1.69, 18.24], [0.0, 4.31, 19.58], [-12.89, 2.62, 20.4], [0.0, 0.94, 21.22], [-12.89, 3.56, 22.56], [0.0, 0.0, 23.37], [-12.89, 1.69, 24.19], [0.0, 4.3, 25.53], [-12.89, 2.61, 26.39], [-0.01, 0.94, 27.16], [-12.9, 3.61, 28.56], [-0.07, 0.01, 29.25], [-12.93, 1.45, 30.34], [-13.1, 3.9, 42.45], [-0.58, -0.08, 42.78], [-0.57, 2.64, 42.77], [-0.58, 1.28, 40.84], [-13.11, 2.59, 40.79], [-13.11, -0.02, 40.79], [-13.11, 3.9, 38.94], [-0.58, 0.01, 38.96], [-0.58, 2.56, 38.96], [-0.58, 1.28, 37.13], [-13.11, 2.6, 37.13], [-13.11, -0.04, 37.13], [-13.11, 3.93, 35.36], [-0.62, -0.02, 35.27], [-0.6, 2.61, 35.28], [-0.58, 1.33, 33.39], [-13.09, 2.67, 33.53], [-13.12, 0.03, 33.56], [-13.06, 3.99, 31.64], [-0.55, 4.92, 32.21], [-0.5, 2.97, 32.15], [-2.36, 3.9, 42.45], [-4.16, -0.08, 42.78], [-4.15, 2.64, 42.77], [-4.16, 1.28, 40.84], [-2.37, 2.59, 40.79], [-2.37, -0.02, 40.79], [-2.37, 3.9, 38.94], [-4.16, 0.01, 38.96], [-4.16, 2.56, 38.96], [-4.16, 1.28, 37.13], [-2.37, 2.6, 37.13], [-2.37, -0.04, 37.13], [-2.45, 3.88, 35.27], [-4.17, 0.05, 35.32], [-4.16, 2.46, 35.35], [-4.16, 1.26, 33.45], [-2.36, 2.55, 33.45], [-2.35, -0.02, 33.45], [-2.24, 3.94, 31.53], [-4.16, 4.86, 31.96], [-4.18, 3.66, 33.76], [-5.94, 3.9, 42.45], [-7.74, -0.08, 42.78], [-7.73, 2.64, 42.77], [-7.74, 1.28, 40.84], [-5.95, 2.59, 40.79], [-5.95, -0.02, 40.79], [-5.95, 3.9, 38.94], [-7.74, 0.01, 38.96], [-7.74, 2.56, 38.96], [-7.74, 1.28, 37.13], [-5.95, 2.6, 37.13], [-5.95, -0.04, 37.13], [-5.89, 3.87, 35.25], [-7.71, -0.01, 35.26], [-7.73, 2.59, 35.28], [-7.75, 1.34, 33.38], [-5.93, 2.47, 33.48], [-5.99, -0.03, 33.41], [-6.06, 3.94, 31.51], [-7.76, 5.09, 31.92], [-7.75, 3.31, 32.69], [-9.52, 3.9, 42.45], [-11.32, -0.08, 42.78], [-11.31, 2.64, 42.77], [-11.32, 1.28, 40.84], [-9.53, 2.59, 40.79], [-9.53, -0.02, 40.79], [-9.53, 3.9, 38.94], [-11.32, 0.01, 38.96], [-11.32, 2.56, 38.96], [-11.32, 1.28, 37.13], [-9.53, 2.6, 37.13], [-9.53, -0.04, 37.13], [-9.53, 3.92, 35.35], [-11.31, 0.01, 35.28], [-11.32, 2.6, 35.29], [-11.32, 1.34, 33.39], [-9.58, 2.62, 33.53], [-9.5, -0.0, 33.53], [-9.58, 3.96, 31.64], [-11.31, 4.82, 32.4], [-11.33, 2.87, 31.99]], "largest_force_eV_per_A": 0.077}, "notes_on_the_results": {"warnings": ["Alone, the slab of FeAs₂ has states deep in its gap, as a face that isn't fully reconstructed does. Its bare levels, the dipole and the work may therefore be far from a real surface's, and so may the line-up where the crystals hardly bond.", "The Fermi level has reached r²SCAN's own conduction band, whose carriers hold it back, so the barriers are less sure. The edges are read just behind the relaxed atoms.", "The joined cell has rearranged, moving an atom of H in YH₂ by 2.4 Å, and another search could end elsewhere."]}, "run_times": ["structure search with the learned potential PET-MAD and D3 (204 atoms): 398 s on 16 vCPUs (AMD EPYC).", "r²SCAN+rVV10 potentials and edges of a bulk crystal in our DFT code (6 atoms): 11 s on 16 vCPUs (AMD EPYC).", "HSE06 band edges of a bulk crystal in our DFT code (6 atoms): 8 s on 16 vCPUs (AMD EPYC).", "r²SCAN+rVV10 relaxation of a slab in our DFT code, 3 runs (84 to 204 atoms): 36 to 2,127 s each on 16 vCPUs (AMD EPYC).", "r²SCAN+rVV10 single point of a slab in our DFT code, 3 runs (84 to 204 atoms): 27 to 432 s each on 16 vCPUs (AMD EPYC, Intel Xeon)."]}